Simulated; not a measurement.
{"material": "Pa-3 CuS₂(110) on P-4m2 HgCdTe₂(100) [zincblende (110)]", "family": "metals on semiconductors and insulators", "design": {"substrate": "HgCdTe2", "film": "CuS2", "fit": 1}, "method": "One abrupt interface between two stoichiometric slabs in vacuum, at 0 K, with the film strained to the substrate. Indices are on the axes of each space group's standard setting. Each crystal was relaxed beforehand in r²SCAN+rVV10 in VASP. The learned potential PET-MAD ranked its faces and endings, and with D3 chose the arrangement, and but for magnetic metals and some other magnets set the film's thinning and inner displacements and each slab's far face, which DFT holds as they are. r²SCAN+rVV10 in our DFT code (PAW, 480 eV, dipole correction) relaxed up to 6 Å on each side of the interface, and the same atoms of each slab alone, for up to three pairs of endings. The values are those of the pair with the highest work of separation less the cost of its two cuts, which is the potential's less what the bare slabs gain in DFT. Band edges are those of the unstrained bulk crystals in HSE06, plus any spin–orbit shift from r²SCAN in VASP, lined up by the atoms' potentials in each slab's middle, and followed to the interface along any field there.", "check_against_measurements": {"summary": "The barriers were compared with published measurements on 249 pairs, whatever face was measured and with a pair's two barriers related by its measured gap, and were 0.45 eV off for electrons and 0.53 for holes (root mean square), with the largest misses on wide gaps. Their differences between two substrates under one metal beat predicting none, though for electrons only narrowly without the gaps of over 5 eV, but those between two metals on one substrate didn't: they were 0.44 eV off against 0.38, though 70% of those measured at 0.2 eV or more had the right sign. The works were compared with those of 62 pairs, mostly from liquid drops on ceramics or glass and then raised by 28% (the median by which the solid metals' calculated surface energies exceed their liquids' measured surface tensions), and were 0.76 J/m² too high on average, most of all on nitrides, SiC and diamond, and their differences were worse than predicting none (1.04 against 0.54 J/m²). The dipole is unchecked. Where two metals' barriers were calculated to differ by 0.65 eV or more, the measured difference was typically a third of that, so a ranking of metals is the calculation's, and may not hold in real contacts. The 25 electron barriers that were calculated at 0.6 eV or less, with 1.5 eV or more for holes, were 0.5 eV too low on average. About a fifth of the library was added after this comparison: most of its magnets, ordered alloys and semimetals, every crystal of over 24 atoms, and those with Pr, Nd or a noble gas. Eleven electron barriers with those metals, seven of them Cr's, were then 0.77 eV off, or 0.43 without Cr on BN, which was 2.2 eV too low. Three more were stopped unfinished.", "properties": {"electron barrier": {"bar": "missed, with an error in a change of substrate of 0.63 eV, against a bar of 0.40 and 1.31 for predicting no change", "least_change_taken_as_resolved": "0.65 eV"}, "hole barrier": {"bar": "missed, with an error in a change of substrate of 0.80 eV, against a bar of 0.40 and 1.71 for predicting no change", "least_change_taken_as_resolved": "0.8 eV"}}, "failed": {"a barrier's change between two metals on one substrate": "an error of 0.44 eV, against a bar of 0.40 and 0.38 for predicting no change", "work of separation": "an error in a change of 1.04 J/m², against a bar of 0.45 and 0.54 for predicting no change"}}, "known_limit": "Against measurements of liquid metals on crystals with a gap, this method's works of separation did worse than predicting no change. They are those of ideal, clean faces, and can be many times the measured ones, above all on diamond, SiC and nitrides.", "warnings": ["Spin–orbit coupling may close or invert HgCdTe₂'s gap, which these edges don't allow for, so they may be out by a few tenths of an eV.", "Under this face, HgCdTe₂'s ordered cell has planes with unlike shares of Hg and Cd, where a random alloy's are alike. So its bare levels and the values belong to this ordering and ending, and needn't be the alloy's.", "HgCdTe₂ is a small ordered cell, which stands for a crystal whose mixed atoms are usually disordered. Its gap and band edges may differ from a random one's by a few tenths of an eV.", "Nothing tests how far the two crystals would react in time, or whether this interface could be grown. Other faces, endings or oxygen contents can give very different values."], "caution": "Some of these results are doubtful; see the notes after them.", "substrate": {"formula": "HgCdTe2", "space_group": "P-4m2", "lattice_lengths_A": [4.609, 4.609, 6.555], "face": "(100)", "cells_in_the_ending": 1, "outer_planes_before_relaxing": "CdTe, HgTe at 2.3 Å", "on_the_relaxed_bare_face": "each element's outermost atom lies at a depth of 0.0 Å for Te, 0.8 Å for Cd and 2.4 Å for Hg", "hse06_gap_eV": 0.43, "r2scan_rvv10_gap_without_spin_orbit_coupling_eV": 0.29, "spin_orbit_coupling_included": true, "bare_ionisation_energy_eV": 5.1, "bare_electron_affinity_eV": 4.67}, "film": {"formula": "CuS2", "space_group": "Pa-3", "lattice_lengths_A": [5.761, 5.761, 5.761], "face": "(110)", "cells_in_the_ending": 1, "outer_planes_before_relaxing": "S, Cu₂S₂ at 0.8 Å, S at 1.6 Å, S at 2.0 Å", "on_the_relaxed_bare_face": "each element's outermost atom lies at a depth of 0.0 Å for S and 1.1 Å for Cu", "note": "The lattice lengths are the unstrained crystal's, and the bare levels the strained film's.", "bare_work_function_eV": 5.44}, "fit": "2 cells of CuS₂(110) on 3 of HgCdTe₂(100), with [1-10] along [011], in 90.6 Å² and 132 atoms; the film is strained by −1.5% and −2.0% in the plane and +2.1% along its normal", "values": {"electron_barrier_eV": -0.04, "hole_barrier_eV": 0.47, "work_of_separation_J_per_m2": 0.37, "shortest_distance_across_A": 2.46, "interface_dipole_eV": 0.81}, "standard_errors": {"electron_barrier_eV": 0.2, "hole_barrier_eV": 0.2, "interface_dipole_eV": 0.2}, "definitions": {"electron_barrier_eV": "The substrate's conduction edge less the Fermi level.", "hole_barrier_eV": "The Fermi level less the substrate's valence edge.", "work_of_separation_J_per_m2": "The energy to part the interface into two relaxed slabs, with the film still strained.", "shortest_distance_across_A": "The shortest distance between an atom of the substrate and one of the film.", "interface_dipole_eV": "How far joining raises the film's levels against the substrate's, from where a common vacuum level puts them.", "standard_errors": "Rough allowances for tied endings, a field in a slab, charge in r²SCAN's bands or a semimetal's gap on the k-mesh. They aren't statistical, and leave out the method's own error."}, "search": ["the learned potential PET-MAD, with D3's dispersion, relaxed 32 placings of 2 pairs of endings, and has a work of separation of 0.41 J/m² for this one", "HgCdTe₂ ends, before relaxing and in one cell of its face, in CdTe, HgTe at 2.3 Å", "CuS₂ ends, before relaxing and in one cell of its face, in S, Cu₂S₂ at 0.8 Å, S at 1.6 Å, S at 2.0 Å", "HgCdTe₂'s indices are on its ordered cell's axes, and its (100) is the (110) face of its parent zincblende"], "other_endings": ["in the same DFT with HgCdTe₂ ending in HgTe, CdTe at 2.3 Å, which ranks 0.07 J/m² behind: electron barrier −0.15 eV, hole barrier 0.58 eV, dipole +0.82 eV and work of separation 0.30 J/m², with a bare ionisation energy of 5.21 eV for HgCdTe₂ and S–Hg nearest across (its joined cell's furthest atom, of Hg, moved 0.89 Å; less sure, for charge in r²SCAN's own bands and a negative barrier)"], "bonding": "shortest distance across 2.46 Å (S–Te, the film's atom first); contacts within 1.17 times their covalent radii and 0.7 Å of both atoms' shortest: S–Te 1.1 per nm² at 2.46 Å, S–Cd 3.3 per nm² at 2.54–2.83 Å, Cu–Cd 2.2 per nm² at 2.78–3.23 Å, Cu–Te 1.1 per nm² at 2.84 Å", "structure": {"cell_A": [[4.609, 6.555, 0.0], [-9.218, 6.555, 0.0], [0.0, 0.0, 48.0]], "symbols": "Hg Te Cd Te Hg Te Cd Te Hg Te Cd Te Hg Te Cd Te Hg Te Cd Te Hg Te Cd Te Hg Te Cd Te Hg Te Cd Te Hg Te Cd Te Hg Te Cd Te Hg Te Cd Te Hg Te Cd Te Hg Te Cd Te Hg Te Cd Te Hg Te Cd Te S Cu Cu S S S S Cu Cu S S S S Cu Cu S S S S Cu Cu S S S S Cu Cu S S S S Cu Cu S S S S Cu Cu S S S S Cu Cu S S S S Cu Cu S S S S Cu Cu S S S S Cu Cu S S S S Cu Cu S S S", "substrate_atoms": 60, "positions_from_the_learned_potential_A": [[-4.61, 6.11, 7.46], [-2.31, 11.33, 6.66], [-2.3, 9.91, 9.1], [-4.61, 8.26, 9.2], [-4.61, 6.56, 11.48], [-2.3, 11.46, 11.48], [-2.3, 9.83, 13.78], [-4.61, 8.2, 13.78], [-4.61, 6.56, 16.09], [-2.3, 11.46, 16.09], [-2.3, 9.83, 18.39], [-4.61, 8.2, 18.39], [-4.61, 6.56, 20.7], [-2.3, 11.46, 20.7], [-2.3, 9.83, 23.0], [-4.61, 8.2, 23.0], [-4.51, 6.45, 25.24], [-6.94, 5.02, 25.19], [-2.1, 10.09, 27.5], [-4.55, 8.54, 27.28], [-4.61, 12.66, 7.46], [2.3, 4.78, 6.66], [2.31, 3.36, 9.1], [0.0, 1.7, 9.2], [0.0, 0.0, 11.48], [2.3, 4.91, 11.48], [2.3, 3.28, 13.78], [-0.0, 1.65, 13.78], [0.0, 0.0, 16.09], [2.3, 4.91, 16.09], [2.3, 3.28, 18.39], [-0.0, 1.65, 18.39], [0.0, 0.0, 20.7], [2.3, 4.91, 20.7], [2.3, 3.28, 23.0], [-0.0, 1.65, 23.0], [4.49, 6.62, 25.3], [2.23, 4.86, 25.37], [2.02, 3.12, 27.58], [0.14, 1.06, 27.88], [-0.0, 6.11, 7.46], [-2.31, 4.78, 6.66], [-2.3, 3.36, 9.1], [0.0, 8.26, 9.2], [0.0, 6.56, 11.48], [-2.3, 4.91, 11.48], [-2.3, 3.28, 13.78], [0.0, 8.2, 13.78], [0.0, 6.56, 16.09], [-2.3, 4.91, 16.09], [-2.3, 3.28, 18.39], [0.0, 8.2, 18.39], [0.0, 6.56, 20.7], [-2.3, 4.91, 20.7], [-2.3, 3.28, 23.0], [0.0, 8.2, 23.0], [-0.09, 6.49, 25.24], [-2.28, 4.77, 25.42], [-1.99, 2.93, 27.66], [0.02, 8.31, 27.39], [-1.43, 7.73, 41.34], [-2.13, 3.26, 40.03], [0.09, 6.51, 40.17], [-4.35, 3.83, 40.43], [0.06, 2.56, 40.47], [2.04, 5.21, 39.83], [-1.5, 5.24, 39.17], [3.63, 6.45, 38.43], [1.27, 3.28, 38.45], [-2.34, 1.83, 38.31], [0.35, 7.77, 38.29], [-0.51, 4.52, 37.53], [-3.97, 4.51, 37.17], [0.15, 6.47, 36.28], [-2.14, 3.22, 36.31], [-2.17, 7.11, 36.33], [2.48, 5.84, 36.33], [-0.32, 1.9, 35.52], [0.83, 8.46, 35.08], [1.3, 3.22, 34.26], [3.62, 6.47, 34.25], [-0.06, 5.18, 34.25], [-1.95, 4.49, 34.25], [1.78, 7.77, 33.44], [-1.71, 7.74, 33.09], [-2.15, 3.23, 32.16], [0.1, 6.45, 32.2], [-4.44, 3.83, 32.26], [0.16, 2.58, 32.23], [1.95, 5.16, 31.35], [-1.53, 5.15, 30.79], [3.65, 6.44, 30.36], [1.22, 3.2, 30.26], [-2.36, 1.79, 30.28], [0.31, 7.78, 30.21], [-0.43, 4.45, 29.18], [-6.04, 11.01, 41.34], [-6.74, 6.54, 40.03], [-4.52, 9.79, 40.17], [0.26, 0.55, 40.43], [-4.55, 5.84, 40.47], [-2.57, 8.48, 39.83], [-6.1, 8.52, 39.17], [-0.98, 9.73, 38.43], [-3.34, 6.56, 38.45], [-6.94, 5.11, 38.31], [-4.26, 11.05, 38.29], [-5.12, 7.8, 37.53], [0.64, 1.24, 37.17], [-4.45, 9.75, 36.28], [-6.75, 6.49, 36.31], [2.44, 3.83, 36.33], [-2.13, 9.12, 36.33], [-4.93, 5.18, 35.52], [-3.78, 11.73, 35.08], [-3.32, 6.48, 34.3], [-1.01, 9.75, 34.28], [-4.67, 8.5, 34.25], [-6.56, 7.83, 34.3], [-2.82, 11.08, 33.42], [2.93, 4.47, 32.99], [-6.77, 6.56, 32.31], [-4.53, 9.76, 32.12], [0.21, 0.55, 32.22], [-4.54, 5.85, 32.31], [-2.73, 8.43, 31.46], [-6.19, 8.3, 30.7], [-1.11, 9.65, 30.54], [-3.32, 6.49, 30.49], [-2.39, 11.34, 29.69], [-4.39, 10.98, 30.07], [-5.1, 7.18, 29.29]], "relaxed_positions_A": [[-4.61, 6.11, 7.46], [-2.31, 11.33, 6.66], [-2.3, 9.91, 9.1], [-4.61, 8.26, 9.2], [-4.61, 6.56, 11.48], [-2.3, 11.46, 11.48], [-2.3, 9.83, 13.78], [-4.61, 8.2, 13.78], [-4.61, 6.56, 16.09], [-2.3, 11.46, 16.09], [-2.3, 9.83, 18.39], [-4.61, 8.2, 18.39], [-4.61, 6.56, 20.7], [-2.3, 11.46, 20.7], [-2.3, 9.83, 23.0], [-4.61, 8.2, 23.0], [-4.53, 6.47, 25.26], [-6.97, 5.05, 25.16], [-2.07, 10.14, 27.5], [-4.56, 8.57, 27.31], [-4.61, 12.66, 7.46], [2.3, 4.78, 6.66], [2.31, 3.36, 9.1], [0.0, 1.7, 9.2], [0.0, 0.0, 11.48], [2.3, 4.91, 11.48], [2.3, 3.28, 13.78], [0.0, 1.65, 13.78], [0.0, 0.0, 16.09], [2.3, 4.91, 16.09], [2.3, 3.28, 18.39], [0.0, 1.65, 18.39], [0.0, 0.0, 20.7], [2.3, 4.91, 20.7], [2.3, 3.28, 23.0], [0.0, 1.65, 23.0], [4.4, 6.58, 25.29], [2.15, 4.84, 25.36], [1.96, 3.07, 27.56], [0.1, 0.98, 27.88], [-0.0, 6.11, 7.46], [-2.31, 4.78, 6.66], [-2.3, 3.36, 9.1], [0.0, 8.26, 9.2], [0.0, 6.56, 11.48], [-2.3, 4.91, 11.48], [-2.3, 3.28, 13.78], [0.0, 8.2, 13.78], [0.0, 6.56, 16.09], [-2.3, 4.91, 16.09], [-2.3, 3.28, 18.39], [0.0, 8.2, 18.39], [0.0, 6.56, 20.7], [-2.3, 4.91, 20.7], [-2.3, 3.28, 23.0], [0.0, 8.2, 23.0], [-0.18, 6.5, 25.23], [-2.32, 4.75, 25.44], [-2.0, 2.9, 27.74], [0.03, 8.35, 27.31], [-1.4, 7.76, 41.37], [-2.1, 3.29, 40.05], [0.12, 6.54, 40.2], [-4.33, 3.86, 40.46], [0.09, 2.59, 40.5], [2.07, 5.24, 39.86], [-1.47, 5.27, 39.2], [3.66, 6.48, 38.45], [1.3, 3.31, 38.47], [-2.31, 1.86, 38.34], [0.38, 7.8, 38.31], [-0.48, 4.55, 37.56], [-3.94, 4.54, 37.2], [0.18, 6.5, 36.31], [-2.12, 3.25, 36.34], [-2.14, 7.14, 36.35], [2.51, 5.87, 36.36], [-0.29, 1.93, 35.55], [0.86, 8.48, 35.1], [1.32, 3.25, 34.27], [3.64, 6.49, 34.28], [-0.03, 5.21, 34.24], [-1.93, 4.5, 34.24], [1.81, 7.79, 33.47], [-1.72, 7.75, 33.12], [-2.12, 3.26, 32.19], [0.13, 6.49, 32.25], [-4.45, 3.84, 32.28], [0.19, 2.58, 32.22], [1.99, 5.17, 31.32], [-1.54, 5.16, 30.8], [3.69, 6.43, 30.3], [1.22, 3.19, 30.23], [-2.36, 1.82, 30.34], [0.33, 7.78, 30.3], [-0.41, 4.46, 29.17], [-6.01, 11.04, 41.37], [-6.71, 6.57, 40.05], [-4.49, 9.82, 40.2], [0.28, 0.58, 40.46], [-4.52, 5.87, 40.5], [-2.54, 8.51, 39.86], [-6.08, 8.55, 39.2], [-0.95, 9.76, 38.45], [-3.31, 6.59, 38.47], [-6.92, 5.14, 38.34], [-4.23, 11.08, 38.31], [-5.09, 7.83, 37.56], [0.67, 1.27, 37.2], [-4.43, 9.78, 36.31], [-6.73, 6.52, 36.34], [2.47, 3.86, 36.35], [-2.1, 9.15, 36.36], [-4.9, 5.21, 35.55], [-3.75, 11.76, 35.1], [-3.32, 6.51, 34.33], [-0.99, 9.77, 34.3], [-4.65, 8.55, 34.27], [-6.54, 7.86, 34.32], [-2.78, 11.12, 33.45], [2.95, 4.49, 32.99], [-6.76, 6.58, 32.31], [-4.48, 9.79, 32.19], [0.21, 0.55, 32.23], [-4.53, 5.87, 32.32], [-2.72, 8.45, 31.48], [-6.22, 8.3, 30.66], [-1.06, 9.62, 30.52], [-3.33, 6.49, 30.47], [-2.36, 11.34, 29.72], [-4.36, 10.95, 30.11], [-5.1, 7.16, 29.25]], "largest_force_eV_per_A": 0.023}, "notes_on_the_results": {"warnings": ["The Fermi level has reached r²SCAN's own conduction band, whose carriers hold it back, so the barriers are less sure. The edges are read just behind the relaxed atoms.", "A negative barrier's size isn't reliable, since the edges were corrected after the charge had settled, and the k-mesh misses the band's extremum. It means that there is little or no barrier, and that the other is about the gap."]}, "run_times": ["structure search with the learned potential PET-MAD and D3 (132 atoms): 374 s on 16 vCPUs (AMD EPYC).", "r²SCAN+rVV10 potentials and edges of a bulk crystal in our DFT code (4 atoms): 4 s on 16 vCPUs (AMD EPYC).", "HSE06 band edges of a bulk crystal in our DFT code (4 atoms): 8 s on 16 vCPUs (AMD EPYC).", "r²SCAN+rVV10 relaxation of a slab in our DFT code, 5 runs (60 to 132 atoms): 44 to 753 s each on 16 vCPUs (AMD EPYC).", "r²SCAN+rVV10 single point of a slab in our DFT code, 5 runs (60 to 132 atoms): 87 to 575 s each on 16 vCPUs (AMD EPYC, Intel Xeon)."]}